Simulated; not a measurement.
{"material": "Pmn2₁ Cu₂HgSiS₄(110) on P6₃/m Ba₄Ta₂O₉(10-12)", "family": "junctions of semiconductors and insulators", "design": {"substrate": "Ba4Ta2O9", "film": "Cu2HgSiS4", "fit": 1}, "method": "One abrupt interface between two stoichiometric slabs in vacuum, at 0 K, with the film strained to the substrate. Indices are on the axes of each space group's standard setting. Each crystal was relaxed beforehand in r²SCAN+rVV10 in VASP. The learned potential PET-MAD ranked its faces and endings, and with D3 chose the arrangement, and but for magnetic metals and some other magnets set the film's thinning and inner displacements and each slab's far face, which DFT holds as they are. r²SCAN+rVV10 in our DFT code (PAW, 480 eV, dipole correction) relaxed up to 6 Å on each side of the interface, and the same atoms of each slab alone, for up to three pairs of endings. The values are those of the pair with the highest work of separation less the cost of its two cuts, which is the potential's less what the bare slabs gain in DFT. Band edges are those of the unstrained bulk crystals in HSE06, plus any spin–orbit shift from r²SCAN in VASP, lined up by the atoms' potentials in each slab's middle, and followed to the interface along any field there.", "check_against_measurements": {"summary": "The valence offsets were compared with published measurements on 103 pairs, whatever face was measured, and the conduction offsets on 40, many of them derived from measured gaps. They were 0.91 and 0.93 eV off (root mean square). Half of the valence offsets were within 0.38 eV, but 19 missed by over 1 eV, and the worst by 3.9 eV. Sorted afterwards, those with a face that is said to be made neutral by a partly filled plane, or with a warning of a field, did no better than predicting no change, and those with a gap of over 6 eV were about 1.2 eV off. The work and the dipole are unchecked. About a fifth of the library was added after this comparison: most of its magnets, ordered alloys and semimetals, every crystal of over 24 atoms, and those with Pr, Nd or a noble gas.", "properties": {"valence offset": {"bar": "missed, with a mean error in a change of 0.92 eV, against a bar of 0.35 and 1.76 for predicting no change", "least_change_taken_as_resolved": "0.95 eV"}, "conduction offset": {"bar": "missed, with a mean error in a change of 0.70 eV, against a bar of 0.35 and 1.42 for predicting no change", "least_change_taken_as_resolved": "0.95 eV"}}}, "warnings": ["Only those faces of Ba₄Ta₂O₉ that have small cells were tried, so it may have one of lower energy.", "Nothing tests how far the two crystals would react in time, or whether this interface could be grown. Other faces, endings or oxygen contents can give very different values."], "caution": "Some of these results are doubtful; see the notes after them.", "substrate": {"formula": "Ba4Ta2O9", "space_group": "P6_3/m", "lattice_lengths_A": [6.069, 6.069, 16.417], "face": "(10-12)", "cells_in_the_ending": 1, "outer_planes_before_relaxing": "O, BaO at 0.7 Å, BaO₂ at 1.1 Å, Ta at 1.4 Å (the cut goes through a plane of Ba₃O₃, and leaves it partly filled, with BaO)", "on_the_relaxed_bare_face": "each element's outermost atom lies at a depth of 0.0 Å for O, 0.4 Å for Ba and 1.1 Å for Ta", "hse06_gap_eV": 5.6, "r2scan_rvv10_gap_without_spin_orbit_coupling_eV": 4.56, "spin_orbit_coupling_included": true, "bare_ionisation_energy_eV": 5.67, "bare_electron_affinity_eV": 0.07}, "film": {"formula": "Cu2HgSiS4", "space_group": "Pmn2_1", "lattice_lengths_A": [7.58, 6.42, 6.249], "face": "(110)", "cells_in_the_ending": 1, "outer_planes_before_relaxing": "HgS, CuS at 0.4 Å, CuS at 1.2 Å, SiS at 1.7 Å", "on_the_relaxed_bare_face": "each element's outermost atom lies at a depth of 0.0 Å for S, 0.5 Å for Hg, 1.0 Å for Cu and 1.7 Å for Si", "note": "The lattice lengths are the unstrained crystal's, and the bare levels the strained film's.", "hse06_gap_eV": 1.64, "r2scan_rvv10_gap_without_spin_orbit_coupling_eV": 0.74, "spin_orbit_coupling_included": true, "bare_ionisation_energy_eV": 5.62, "bare_electron_affinity_eV": 3.97}, "fit": "2 cells of Cu₂HgSiS₄(110) on 1 of Ba₄Ta₂O₉(10-12), with [001] along [1-210], in 118.3 Å² and 310 atoms; the film is strained by −1.9% and −2.9% in the plane and +2.5% along its normal", "values": {"valence_offset_eV": 1.93, "conduction_offset_eV": -2.03, "work_of_separation_J_per_m2": 0.72, "shortest_distance_across_A": 1.61, "interface_dipole_eV": 1.87, "alignment": "straddling (type I), with the lower conduction edge in Cu₂HgSiS₄ and the higher valence edge in Cu₂HgSiS₄"}, "standard_errors": {}, "definitions": {"valence_offset_eV": "The film's valence edge less the substrate's.", "conduction_offset_eV": "The film's conduction edge less the substrate's.", "work_of_separation_J_per_m2": "The energy to part the interface into two relaxed slabs, with the film still strained.", "shortest_distance_across_A": "The shortest distance between an atom of the substrate and one of the film.", "interface_dipole_eV": "How far joining raises the film's levels against the substrate's, from where a common vacuum level puts them."}, "search": ["the learned potential PET-MAD, with D3's dispersion, relaxed 32 placings, and has a work of separation of 0.77 J/m² for this one", "Ba₄Ta₂O₉ ends, before relaxing and in one cell of its face, in O, BaO at 0.7 Å, BaO₂ at 1.1 Å, Ta at 1.4 Å (the cut goes through a plane of Ba₃O₃, and leaves it partly filled, with BaO)", "Cu₂HgSiS₄ ends, before relaxing and in one cell of its face, in HgS, CuS at 0.4 Å, CuS at 1.2 Å, SiS at 1.7 Å"], "other_endings": [], "bonding": "shortest distance across 1.61 Å (Si–O, the film's atom first); contacts within 1.17 times their covalent radii and 0.7 Å of both atoms' shortest: Si–O 0.8 per nm² at 1.61 Å, Hg–O 0.8 per nm² at 2.20 Å, S–Ba 4.2 per nm² at 3.13–3.43 Å, Cu–Ba 0.8 per nm² at 3.76 Å, Si–Ba 0.8 per nm² at 3.76 Å", "structure": {"cell_A": [[6.069, 0.0, 0.0], [0.0, 19.495, 0.0], [0.0, 0.0, 61.44]], "symbols": "O O Ba O O Ba Ta O O O Ba O O Ta Ba Ba Ta O O Ba O O O O Ta Ba O O O Ba Ba O O O Ba Ta O O O O Ba O O Ta Ba Ba Ta O O Ba O O O O Ta Ba O O O Ba Ba O O O Ba Ta O O O O Ba O O Ta Ba Ba Ta O O Ba O O O O Ta Ba O O O Ba Ba O O O Ba Ta O O O O Ba O O Ta Ba Ba Ta O O Ba O O O O Ta Ba O O O Ba Ba O O O Ba Ta O O O O Ba O O Ta Ba Ba Ta O O Ba O O O Ta Ba O O Ba O O Hg S Cu S Cu S Si S S Si S Cu S Cu S Hg Hg S Cu S Cu S Si S S Si S Cu S Cu S Hg Hg S Cu S Cu S Si S S Si S Cu S Cu S Hg Hg S Cu S Cu S Si S S Si S Cu S Cu S Hg Hg S Cu S Cu S Si S S Si S Cu S Cu S Hg Hg S Cu S Cu S Si S S Si S Cu S Cu S Hg Hg S Cu S Cu S Si S S Si S Cu S Cu S Hg Hg S Cu S Cu S Si S S Si S Cu S Cu S Hg Hg S Cu S Cu S Si S S Si S Cu S Cu S Hg Hg S Cu S Cu S Si S S Si S Cu S Cu S Hg", "substrate_atoms": 150, "positions_from_the_learned_potential_A": [[4.5, 13.93, 6.92], [1.43, 13.9, 7.16], [5.96, 11.85, 7.29], [3.03, 11.54, 7.63], [2.52, 4.77, 7.53], [0.05, 4.12, 7.8], [3.05, 13.55, 7.99], [3.1, 15.15, 9.12], [4.85, 10.04, 9.19], [4.56, 12.77, 9.4], [6.07, 14.87, 9.08], [4.73, 5.74, 9.22], [4.27, 3.0, 9.33], [3.06, 4.82, 9.29], [0.12, 7.96, 9.29], [3.03, 17.58, 9.43], [3.23, 10.99, 9.56], [1.83, 12.61, 9.66], [1.95, 9.63, 9.89], [0.11, 0.89, 10.17], [1.55, 3.26, 9.65], [1.85, 6.12, 9.95], [2.66, 0.63, 10.01], [0.98, 17.02, 10.65], [3.06, 2.31, 10.86], [0.12, 11.46, 11.22], [3.6, 11.31, 11.42], [3.34, 4.32, 11.42], [4.39, 17.19, 11.44], [0.03, 4.68, 11.62], [3.09, 14.11, 11.6], [4.57, 1.75, 11.85], [5.83, 14.66, 11.8], [5.71, 7.68, 11.87], [3.02, 7.46, 11.89], [6.04, 16.65, 12.24], [1.68, 2.21, 12.18], [0.42, 18.24, 13.2], [1.21, 12.79, 13.33], [1.46, 15.67, 13.5], [3.03, 17.97, 13.5], [1.63, 8.8, 13.68], [1.17, 6.05, 13.7], [0.0, 7.84, 13.74], [3.03, 10.99, 13.81], [0.0, 1.24, 13.81], [6.07, 14.14, 13.87], [4.9, 15.94, 13.92], [4.44, 13.18, 13.94], [3.03, 4.02, 14.11], [4.61, 6.32, 14.12], [4.85, 9.19, 14.28], [5.65, 3.74, 14.42], [4.25, 0.06, 15.25], [0.0, 5.34, 15.35], [3.03, 14.71, 15.59], [0.42, 14.32, 15.71], [0.29, 7.41, 15.82], [1.4, 0.45, 15.85], [3.03, 7.53, 16.02], [-0.0, 17.28, 16.02], [1.63, 4.88, 16.19], [2.74, 17.41, 16.22], [2.62, 10.5, 16.33], [6.07, 10.11, 16.45], [3.03, 19.48, 16.7], [4.85, 5.26, 16.8], [3.45, 1.58, 17.62], [4.25, 15.63, 17.76], [4.49, 18.5, 17.92], [0.0, 1.31, 17.93], [4.66, 11.64, 18.1], [4.2, 8.88, 18.12], [3.03, 10.68, 18.17], [-0.0, 13.83, 18.23], [3.03, 4.08, 18.23], [3.03, 16.98, 18.3], [1.87, 18.77, 18.35], [1.4, 16.02, 18.36], [6.07, 6.85, 18.54], [1.58, 9.15, 18.54], [1.82, 12.02, 18.71], [2.62, 6.58, 18.85], [1.21, 2.89, 19.67], [3.03, 8.17, 19.77], [0.0, 17.54, 20.02], [3.45, 17.15, 20.14], [3.32, 10.24, 20.25], [4.44, 3.28, 20.28], [-0.0, 10.37, 20.45], [3.03, 0.62, 20.45], [4.66, 7.71, 20.62], [5.78, 0.75, 20.65], [5.65, 13.34, 20.76], [3.03, 12.94, 20.88], [6.07, 2.82, 21.12], [1.82, 8.1, 21.22], [0.42, 4.41, 22.05], [1.21, 18.46, 22.19], [1.46, 1.84, 22.35], [3.03, 4.14, 22.36], [1.63, 14.47, 22.53], [1.17, 11.71, 22.55], [0.0, 13.51, 22.6], [3.03, 16.66, 22.66], [-0.0, 6.91, 22.66], [6.07, 0.32, 22.72], [4.9, 2.11, 22.77], [4.44, 18.85, 22.79], [3.03, 9.69, 22.97], [4.61, 11.99, 22.97], [4.85, 14.86, 23.14], [5.65, 9.41, 23.27], [3.96, 6.06, 23.97], [0.01, 10.99, 24.22], [3.02, 0.74, 24.51], [0.37, 0.46, 24.59], [0.28, 13.03, 24.64], [1.21, 6.42, 24.89], [3.03, 13.38, 24.75], [6.06, 3.49, 24.8], [1.62, 10.49, 25.12], [2.69, 3.87, 24.99], [2.48, 16.44, 25.09], [5.96, 16.19, 25.2], [2.93, 5.95, 25.53], [4.92, 10.81, 25.72], [3.44, 7.58, 26.37], [4.28, 2.1, 26.36], [4.48, 4.97, 26.68], [5.93, 7.17, 26.78], [4.36, 17.85, 26.68], [4.22, 14.85, 26.71], [2.85, 16.74, 26.93], [5.94, 0.29, 27.27], [3.05, 10.04, 27.2], [3.01, 3.37, 26.99], [1.85, 5.11, 27.18], [1.41, 2.37, 27.02], [0.1, 12.78, 27.22], [1.51, 15.04, 27.2], [1.42, 17.83, 27.38], [2.79, 12.52, 27.32], [3.18, 14.14, 28.28], [0.01, 3.97, 28.68], [3.53, 3.2, 28.85], [3.31, 16.08, 28.78], [6.04, 16.1, 29.16], [4.71, 13.66, 29.18], [1.75, 13.74, 29.64], [0.99, 16.38, 54.02], [3.32, 15.86, 54.52], [3.8, 17.77, 53.49], [5.85, 18.52, 53.95], [1.0, 12.67, 52.68], [3.05, 12.63, 53.42], [3.72, 14.53, 52.88], [5.86, 14.52, 52.73], [2.7, 19.15, 52.18], [0.58, 19.0, 52.03], [5.83, 11.17, 51.65], [3.56, 11.43, 51.59], [2.93, 15.18, 50.97], [0.67, 15.43, 50.84], [0.13, 17.62, 50.44], [3.67, 17.57, 50.39], [0.71, 11.93, 49.43], [3.19, 11.92, 49.39], [3.69, 14.1, 49.12], [5.94, 14.3, 49.0], [0.66, 18.34, 48.36], [2.9, 18.4, 48.09], [3.68, 10.61, 47.78], [5.79, 10.51, 47.6], [2.76, 15.01, 47.27], [0.65, 14.91, 47.11], [5.93, 16.86, 46.8], [3.69, 16.94, 46.53], [2.9, 11.21, 45.88], [0.66, 11.42, 45.75], [0.16, 13.62, 45.47], [3.72, 13.61, 45.38], [0.68, 17.57, 44.5], [3.19, 17.58, 44.39], [3.69, 10.03, 44.1], [5.94, 10.23, 43.98], [0.66, 14.27, 43.34], [2.9, 14.33, 43.07], [3.68, 16.29, 42.75], [5.79, 16.19, 42.58], [2.76, 10.94, 42.25], [0.65, 10.83, 42.09], [5.93, 12.79, 41.78], [3.69, 12.87, 41.51], [2.9, 16.89, 40.86], [0.66, 17.1, 40.73], [0.16, 19.29, 40.45], [3.72, 19.29, 40.36], [0.68, 13.5, 39.48], [3.19, 13.51, 39.37], [3.69, 15.71, 39.08], [5.94, 15.9, 38.96], [0.66, 10.2, 38.32], [2.9, 10.26, 38.05], [3.68, 12.22, 37.73], [5.79, 12.12, 37.56], [2.76, 16.62, 37.23], [0.65, 16.51, 37.07], [5.93, 18.47, 36.76], [3.69, 18.55, 36.49], [2.9, 12.82, 35.84], [0.66, 13.03, 35.71], [0.14, 15.21, 35.46], [3.7, 15.22, 35.32], [0.76, 19.2, 34.52], [3.27, 19.19, 34.34], [3.92, 11.4, 34.42], [5.95, 11.96, 33.86], [0.75, 15.85, 33.41], [2.94, 16.04, 32.98], [3.76, 17.98, 32.65], [5.87, 17.74, 32.54], [2.63, 12.41, 32.34], [1.14, 12.98, 30.92], [6.02, 14.45, 31.83], [3.9, 14.2, 32.18], [3.05, 18.54, 30.69], [0.97, 19.03, 31.23], [0.4, 11.08, 30.04], [4.3, 11.33, 31.03], [0.99, 6.63, 54.02], [3.32, 6.12, 54.52], [3.8, 8.03, 53.49], [5.85, 8.77, 53.95], [1.0, 2.92, 52.68], [3.05, 2.88, 53.42], [3.72, 4.79, 52.88], [5.86, 4.78, 52.73], [2.7, 9.4, 52.18], [0.58, 9.25, 52.03], [5.83, 1.42, 51.65], [3.56, 1.69, 51.59], [2.93, 5.44, 50.97], [0.67, 5.69, 50.84], [0.13, 7.88, 50.44], [3.67, 7.82, 50.39], [0.71, 2.18, 49.43], [3.19, 2.17, 49.39], [3.69, 4.36, 49.12], [5.94, 4.55, 49.0], [0.66, 8.59, 48.36], [2.9, 8.66, 48.09], [3.68, 0.87, 47.78], [5.79, 0.76, 47.6], [2.76, 5.27, 47.27], [0.65, 5.16, 47.11], [5.93, 7.12, 46.8], [3.69, 7.2, 46.53], [2.9, 1.47, 45.88], [0.66, 1.67, 45.75], [0.16, 3.87, 45.47], [3.72, 3.86, 45.38], [0.68, 7.82, 44.5], [3.19, 7.84, 44.39], [3.69, 0.28, 44.1], [5.94, 0.48, 43.98], [0.66, 4.52, 43.34], [2.9, 4.59, 43.07], [3.68, 6.54, 42.75], [5.79, 6.44, 42.58], [2.76, 1.2, 42.25], [0.65, 1.09, 42.09], [5.93, 3.05, 41.78], [3.69, 3.13, 41.51], [2.9, 7.14, 40.86], [0.66, 7.35, 40.73], [0.16, 9.55, 40.45], [3.72, 9.54, 40.36], [0.68, 3.75, 39.48], [3.19, 3.76, 39.37], [3.69, 5.96, 39.08], [5.94, 6.16, 38.96], [0.66, 0.45, 38.32], [2.9, 0.51, 38.05], [3.68, 2.47, 37.73], [5.79, 2.37, 37.56], [2.76, 6.87, 37.23], [0.65, 6.76, 37.07], [5.93, 8.72, 36.76], [3.69, 8.8, 36.49], [2.9, 3.07, 35.84], [0.66, 3.28, 35.71], [0.15, 5.47, 35.43], [3.69, 5.52, 35.31], [0.6, 9.77, 34.53], [3.15, 9.32, 34.3], [3.75, 1.9, 34.11], [5.98, 2.06, 33.97], [0.71, 6.15, 33.36], [2.94, 6.25, 32.98], [3.82, 8.18, 32.6], [5.93, 8.08, 32.55], [2.83, 2.71, 32.24], [0.71, 2.74, 32.12], [0.07, 4.7, 31.69], [4.0, 4.55, 32.1], [3.2, 8.76, 30.64], [1.07, 9.22, 31.09], [0.16, 1.45, 30.49], [3.5, 1.41, 30.07]], "relaxed_positions_A": [[4.5, 13.93, 6.92], [1.43, 13.9, 7.16], [5.96, 11.85, 7.29], [3.03, 11.54, 7.63], [2.52, 4.77, 7.53], [0.05, 4.12, 7.8], [3.05, 13.55, 7.99], [3.1, 15.15, 9.12], [4.85, 10.04, 9.19], [4.56, 12.77, 9.4], [6.07, 14.87, 9.08], [4.73, 5.74, 9.22], [4.27, 3.0, 9.33], [3.06, 4.82, 9.29], [0.12, 7.96, 9.29], [3.03, 17.58, 9.43], [3.23, 10.99, 9.56], [1.83, 12.61, 9.66], [1.95, 9.63, 9.89], [0.11, 0.89, 10.17], [1.55, 3.26, 9.65], [1.85, 6.12, 9.95], [2.66, 0.63, 10.01], [0.98, 17.02, 10.65], [3.06, 2.31, 10.86], [0.12, 11.46, 11.22], [3.6, 11.31, 11.42], [3.34, 4.32, 11.42], [4.39, 17.19, 11.44], [0.03, 4.68, 11.62], [3.09, 14.11, 11.6], [4.57, 1.75, 11.85], [5.83, 14.66, 11.8], [5.71, 7.68, 11.87], [3.02, 7.46, 11.89], [6.04, 16.65, 12.24], [1.68, 2.21, 12.18], [0.42, 18.24, 13.2], [1.21, 12.79, 13.33], [1.46, 15.67, 13.5], [3.03, 17.97, 13.5], [1.63, 8.8, 13.68], [1.17, 6.05, 13.7], [0.0, 7.84, 13.74], [3.03, 10.99, 13.81], [0.0, 1.24, 13.81], [6.07, 14.14, 13.87], [4.9, 15.94, 13.92], [4.44, 13.18, 13.94], [3.03, 4.02, 14.11], [4.61, 6.32, 14.12], [4.85, 9.19, 14.28], [5.65, 3.74, 14.42], [4.25, 0.06, 15.25], [0.0, 5.34, 15.35], [3.03, 14.71, 15.59], [0.42, 14.32, 15.71], [0.29, 7.41, 15.82], [1.4, 0.45, 15.85], [3.03, 7.53, 16.02], [0.0, 17.28, 16.02], [1.63, 4.88, 16.19], [2.74, 17.41, 16.22], [2.62, 10.5, 16.33], [6.07, 10.11, 16.45], [3.03, 19.48, 16.7], [4.85, 5.26, 16.8], [3.45, 1.58, 17.62], [4.25, 15.63, 17.76], [4.49, 18.5, 17.92], [0.0, 1.31, 17.93], [4.66, 11.64, 18.1], [4.2, 8.88, 18.12], [3.03, 10.68, 18.17], [0.0, 13.83, 18.23], [3.03, 4.08, 18.23], [3.03, 16.98, 18.3], [1.87, 18.77, 18.35], [1.4, 16.02, 18.36], [6.07, 6.85, 18.54], [1.58, 9.15, 18.54], [1.82, 12.02, 18.71], [2.62, 6.58, 18.85], [1.21, 2.89, 19.67], [3.03, 8.17, 19.77], [0.0, 17.54, 20.02], [3.45, 17.15, 20.14], [3.32, 10.24, 20.25], [4.44, 3.28, 20.28], [0.0, 10.37, 20.45], [3.03, 0.62, 20.45], [4.66, 7.71, 20.62], [5.78, 0.75, 20.65], [5.65, 13.34, 20.76], [3.03, 12.94, 20.88], [6.07, 2.82, 21.12], [1.82, 8.1, 21.22], [0.42, 4.41, 22.05], [1.21, 18.46, 22.19], [1.46, 1.84, 22.35], [3.03, 4.14, 22.36], [1.63, 14.47, 22.53], [1.17, 11.71, 22.55], [0.0, 13.51, 22.6], [3.03, 16.66, 22.66], [0.0, 6.91, 22.66], [6.07, 0.32, 22.72], [4.9, 2.11, 22.77], [4.44, 18.85, 22.79], [3.03, 9.69, 22.97], [4.61, 11.99, 22.97], [4.85, 14.86, 23.14], [5.65, 9.41, 23.27], [4.05, 6.01, 23.99], [0.01, 10.99, 24.22], [3.02, 0.74, 24.5], [0.37, 0.46, 24.59], [0.28, 13.03, 24.63], [1.27, 6.41, 24.82], [3.03, 13.38, 24.74], [6.06, 3.49, 24.79], [1.62, 10.48, 25.1], [2.7, 3.86, 24.98], [2.48, 16.43, 25.08], [5.96, 16.21, 25.19], [2.97, 5.93, 25.53], [4.93, 10.8, 25.73], [3.46, 7.58, 26.34], [4.26, 2.09, 26.34], [4.5, 4.95, 26.68], [5.98, 7.19, 26.68], [4.36, 17.85, 26.66], [4.22, 14.86, 26.7], [2.85, 16.75, 26.92], [5.92, 0.31, 27.26], [3.04, 10.04, 27.19], [3.01, 3.36, 26.99], [1.87, 5.13, 27.15], [1.4, 2.4, 27.03], [0.1, 12.79, 27.22], [1.5, 15.04, 27.19], [1.41, 17.84, 27.35], [2.8, 12.53, 27.3], [3.18, 14.15, 28.26], [0.02, 4.05, 28.68], [3.55, 3.21, 28.83], [3.29, 16.09, 28.77], [6.05, 16.1, 29.15], [4.71, 13.68, 29.17], [1.75, 13.76, 29.63], [0.97, 16.36, 54.05], [3.3, 15.85, 54.56], [3.78, 17.76, 53.53], [5.84, 18.5, 53.98], [0.98, 12.65, 52.72], [3.03, 12.61, 53.46], [3.71, 14.52, 52.92], [5.84, 14.51, 52.77], [2.68, 19.13, 52.22], [0.57, 18.98, 52.06], [5.82, 11.15, 51.69], [3.54, 11.42, 51.62], [2.91, 15.17, 51.01], [0.66, 15.42, 50.88], [0.12, 17.61, 50.48], [3.66, 17.55, 50.43], [0.69, 11.91, 49.46], [3.18, 11.9, 49.43], [3.68, 14.09, 49.15], [5.92, 14.28, 49.03], [0.65, 18.32, 48.39], [2.89, 18.39, 48.13], [3.67, 10.6, 47.81], [5.78, 10.5, 47.63], [2.75, 15.0, 47.31], [0.63, 14.89, 47.14], [5.92, 16.85, 46.83], [3.68, 16.93, 46.56], [2.89, 11.2, 45.92], [0.65, 11.41, 45.79], [0.14, 13.6, 45.5], [3.7, 13.59, 45.41], [0.66, 17.55, 44.53], [3.18, 17.57, 44.43], [3.68, 10.02, 44.13], [5.92, 10.21, 44.01], [0.65, 14.25, 43.37], [2.89, 14.32, 43.11], [3.67, 16.27, 42.79], [5.78, 16.17, 42.61], [2.75, 10.93, 42.29], [0.63, 10.82, 42.12], [5.92, 12.78, 41.81], [3.68, 12.86, 41.54], [2.89, 16.87, 40.9], [0.65, 17.08, 40.77], [0.14, 19.28, 40.48], [3.7, 19.27, 40.39], [0.66, 13.48, 39.51], [3.18, 13.5, 39.41], [3.68, 15.69, 39.11], [5.92, 15.89, 38.99], [0.65, 10.18, 38.35], [2.89, 10.25, 38.09], [3.67, 12.2, 37.77], [5.78, 12.1, 37.59], [2.75, 16.6, 37.27], [0.63, 16.49, 37.1], [5.92, 18.45, 36.79], [3.68, 18.53, 36.52], [2.89, 12.8, 35.88], [0.65, 13.01, 35.75], [0.14, 15.21, 35.49], [3.69, 15.17, 35.37], [0.73, 19.15, 34.55], [3.25, 19.2, 34.38], [3.92, 11.38, 34.47], [5.94, 11.95, 33.86], [0.75, 15.88, 33.45], [2.92, 16.05, 33.02], [3.74, 17.99, 32.69], [5.85, 17.73, 32.53], [2.62, 12.44, 32.36], [1.14, 13.01, 30.91], [6.01, 14.48, 31.84], [3.89, 14.23, 32.23], [3.04, 18.57, 30.72], [0.95, 19.05, 31.27], [0.39, 11.1, 30.03], [4.3, 11.36, 31.06], [0.97, 6.62, 54.05], [3.3, 6.1, 54.56], [3.78, 8.01, 53.53], [5.84, 8.75, 53.98], [0.98, 2.9, 52.72], [3.03, 2.87, 53.46], [3.71, 4.77, 52.92], [5.84, 4.76, 52.77], [2.68, 9.39, 52.22], [0.57, 9.24, 52.06], [5.82, 1.41, 51.69], [3.54, 1.67, 51.62], [2.91, 5.42, 51.01], [0.66, 5.67, 50.88], [0.12, 7.86, 50.48], [3.66, 7.8, 50.43], [0.69, 2.16, 49.46], [3.18, 2.15, 49.43], [3.68, 4.34, 49.15], [5.92, 4.54, 49.03], [0.65, 8.58, 48.39], [2.89, 8.64, 48.13], [3.67, 0.85, 47.81], [5.78, 0.75, 47.63], [2.75, 5.25, 47.31], [0.63, 5.14, 47.14], [5.92, 7.1, 46.83], [3.68, 7.18, 46.56], [2.89, 1.45, 45.92], [0.65, 1.66, 45.79], [0.14, 3.86, 45.5], [3.7, 3.85, 45.41], [0.66, 7.8, 44.53], [3.18, 7.82, 44.43], [3.68, 0.27, 44.13], [5.92, 0.46, 44.01], [0.65, 4.5, 43.37], [2.89, 4.57, 43.11], [3.67, 6.53, 42.79], [5.78, 6.42, 42.61], [2.75, 1.18, 42.29], [0.63, 1.07, 42.12], [5.92, 3.03, 41.81], [3.68, 3.11, 41.54], [2.89, 7.13, 40.9], [0.65, 7.33, 40.77], [0.14, 9.53, 40.48], [3.7, 9.52, 40.39], [0.66, 3.73, 39.51], [3.18, 3.75, 39.41], [3.68, 5.95, 39.11], [5.92, 6.14, 38.99], [0.65, 0.43, 38.35], [2.89, 0.5, 38.09], [3.67, 2.45, 37.77], [5.78, 2.35, 37.59], [2.75, 6.86, 37.27], [0.63, 6.75, 37.1], [5.92, 8.71, 36.79], [3.68, 8.79, 36.52], [2.89, 3.06, 35.88], [0.65, 3.26, 35.75], [0.14, 5.46, 35.46], [3.68, 5.49, 35.36], [0.6, 9.78, 34.59], [3.13, 9.33, 34.36], [3.75, 1.89, 34.13], [5.98, 2.04, 34.0], [0.71, 6.18, 33.41], [2.93, 6.26, 33.04], [3.79, 8.19, 32.67], [5.9, 8.08, 32.57], [2.82, 2.72, 32.27], [0.69, 2.75, 32.15], [0.04, 4.7, 31.74], [3.97, 4.57, 32.14], [3.14, 8.81, 30.73], [1.03, 9.33, 31.21], [0.2, 1.47, 30.46], [3.56, 1.45, 30.16]], "largest_force_eV_per_A": 0.043}, "notes_on_the_results": {"warnings": ["Ba₄Ta₂O₉'s bare levels, and so the dipole, are those of its partly filled plane, and may be far from a real surface's. So may the line-up, where the crystals hardly bond.", "The joined cell has rearranged, moving an atom of Si in Cu₂HgSiS₄ by 1.4 Å, and another search could end elsewhere."]}, "run_times": ["structure search with the learned potential PET-MAD and D3 (310 atoms): 895 s on 16 vCPUs (AMD EPYC).", "r²SCAN+rVV10 potentials and edges of a bulk crystal in our DFT code, 2 runs (16 to 30 atoms): 8 to 9 s each on 16 vCPUs (AMD EPYC).", "HSE06 band edges of a bulk crystal in our DFT code (30 atoms): 21 s on 60 vCPUs (AMD EPYC).", "HSE06 band edges of a bulk crystal in our DFT code (16 atoms): 9 s on 16 vCPUs (AMD EPYC).", "r²SCAN+rVV10 relaxation of a slab in our DFT code (310 atoms): 3,381 s on 60 vCPUs (Intel Xeon).", "r²SCAN+rVV10 single point of a slab in our DFT code (310 atoms): 811 s on 60 vCPUs (Intel Xeon).", "r²SCAN+rVV10 relaxation of a slab in our DFT code, 2 runs (150 to 160 atoms): 216 to 448 s each on 16 vCPUs (AMD EPYC, Intel Xeon).", "r²SCAN+rVV10 single point of a slab in our DFT code, 2 runs (150 to 160 atoms): 119 to 146 s each on 16 vCPUs (AMD EPYC)."]}